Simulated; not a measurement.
{"material": "amorphous Si₇₁Al₂₁Mg₈ oxide", "family": "silicate, aluminate and oxynitride glasses", "design": {"Al": 21, "Mg": 8, "Sr": 0, "La": 0, "Y": 0, "Sc": 0, "Ta": 0, "Ti": 0, "nitrogen": 0}, "nominal_atomic_percent": {"Si": 25.22, "Al": 7.46, "Mg": 2.84, "O": 64.48}, "method": "One small cell of this glass, which a learned potential quenched from the melt. r²SCAN in the DFT code relaxed the atoms without spin, in a cell whose volume the potential had set, and HSE06 was run on the result. A gap lies between a cell's highest filled and lowest empty levels at Γ, so tail and defect states count. The formation energy is from the elements' crystals and O₂ and N₂ molecules, with no correction. The quench is many orders of magnitude faster than any real melt's, and the glass has no hydrogen or pores, so a deposited film may be denser or lighter. This composition may crystallise or unmix when it is really melted.", "check_against_measurements": "None of these values has been checked against measurements.", "atoms_in_the_cell": {"Al": 6, "Mg": 2, "O": 51, "Si": 20}, "shows_crystalline_order": false, "formation_energy_ev_per_atom": -2.939, "r2scan_gap_ev": 5.065, "hse06_gap_ev": 6.165, "relaxation": {"converged": true, "steps": 5, "energy_change_ev": -0.083, "largest_force_left_ev_per_angstrom": 0.043}, "structure_from_the_learned_potential": {"cubic_cell_side_angstrom": 10.437, "positions_angstrom": {"Al": [[1.748, 5.439, 8.435], [9.77, 2.298, 1.41], [9.543, 8.909, 7.793], [6.206, 5.78, 10.027], [7.234, 6.979, 7.1], [10.181, 2.756, 8.937]], "Mg": [[9.215, 6.504, 5.208], [9.392, 0.923, 6.332]], "O": [[9.045, 0.927, 0.61], [0.653, 2.539, 0.055], [5.166, 7.08, 0.029], [2.343, 0.865, 9.332], [8.957, 3.787, 1.595], [6.501, 9.542, 5.435], [3.409, 2.586, 0.391], [2.967, 8.399, 10.069], [10.064, 7.907, 3.817], [2.023, 0.739, 1.541], [5.157, 5.915, 3.593], [0.904, 10.034, 3.634], [7.616, 5.818, 0.555], [6.979, 1.614, 5.243], [2.716, 4.788, 9.687], [10.414, 9.513, 6.115], [0.378, 5.202, 5.456], [9.951, 2.625, 5.861], [2.594, 1.449, 4.098], [0.476, 4.115, 7.939], [8.608, 4.717, 6.623], [5.282, 4.334, 10.196], [6.483, 0.144, 3.008], [4.678, 9.223, 1.531], [8.939, 7.426, 7.039], [0.052, 1.232, 8.095], [3.32, 7.143, 2.025], [9.865, 6.283, 1.829], [7.825, 5.64, 3.214], [9.179, 9.06, 9.552], [6.621, 8.0, 2.908], [0.246, 2.039, 2.846], [5.818, 0.636, 7.453], [6.292, 8.311, 7.694], [3.608, 4.608, 1.844], [7.073, 6.701, 5.322], [6.411, 3.259, 7.189], [2.483, 5.759, 6.876], [2.248, 3.446, 5.715], [8.525, 3.305, 8.823], [2.641, 5.62, 4.122], [8.234, 10.141, 7.345], [7.009, 9.627, 0.62], [9.07, 8.988, 1.785], [6.916, 5.599, 8.289], [1.03, 9.279, 8.493], [2.251, 0.856, 6.696], [0.857, 8.256, 0.944], [0.945, 6.823, 9.093], [4.435, 2.129, 5.826], [8.803, 10.386, 4.385]], "Si": [[8.621, 9.808, 0.417], [10.149, 7.841, 2.037], [2.852, 1.946, 5.607], [10.11, 4.05, 6.437], [1.441, 1.008, 3.047], [3.78, 4.155, 0.263], [2.072, 5.05, 5.509], [3.688, 5.825, 2.883], [8.538, 5.309, 1.739], [6.676, 9.731, 7.078], [5.887, 1.927, 6.455], [6.607, 6.606, 3.754], [1.47, 0.412, 8.069], [7.176, 0.193, 4.445], [7.6, 4.14, 7.818], [6.216, 9.316, 1.993], [1.386, 8.174, 9.815], [10.161, 9.429, 4.519], [2.113, 1.688, 0.251], [4.037, 7.934, 0.764]]}}, "structure_relaxed_by_dft": {"cubic_cell_side_angstrom": 10.437, "positions_angstrom": {"Al": [[1.754, 5.452, 8.44], [9.749, 2.292, 1.436], [9.537, 8.897, 7.786], [6.203, 5.785, 10.049], [7.239, 6.98, 7.092], [10.179, 2.766, 8.954]], "Mg": [[9.184, 6.468, 5.178], [9.37, 0.918, 6.345]], "O": [[9.046, 0.918, 0.618], [0.645, 2.55, 0.074], [5.159, 7.068, 0.08], [2.351, 0.884, 9.346], [8.936, 3.79, 1.591], [6.494, 9.515, 5.441], [3.411, 2.609, 0.415], [2.975, 8.393, 10.071], [10.059, 7.9, 3.807], [2.011, 0.746, 1.555], [5.167, 5.935, 3.575], [0.898, 10.028, 3.629], [7.625, 5.851, 0.558], [6.989, 1.575, 5.25], [2.728, 4.826, 9.695], [10.409, 9.497, 6.11], [0.377, 5.177, 5.444], [9.967, 2.602, 5.847], [2.578, 1.45, 4.109], [0.478, 4.112, 7.926], [8.612, 4.702, 6.603], [5.298, 4.328, 10.191], [6.502, 0.139, 2.99], [4.675, 9.252, 1.53], [8.948, 7.41, 7.01], [0.044, 1.231, 8.116], [3.312, 7.175, 2.046], [9.888, 6.273, 1.807], [7.858, 5.664, 3.224], [9.169, 9.05, 9.54], [6.625, 7.997, 2.876], [0.225, 2.035, 2.877], [5.814, 0.615, 7.444], [6.308, 8.299, 7.72], [3.629, 4.642, 1.836], [7.074, 6.723, 5.309], [6.421, 3.236, 7.175], [2.476, 5.779, 6.872], [2.26, 3.454, 5.72], [8.521, 3.304, 8.817], [2.657, 5.625, 4.127], [8.226, 10.12, 7.334], [7.007, 9.604, 0.589], [9.062, 8.991, 1.78], [6.921, 5.592, 8.278], [1.041, 9.292, 8.499], [2.232, 0.887, 6.721], [0.848, 8.263, 0.936], [0.933, 6.838, 9.088], [4.433, 2.115, 5.825], [8.796, 10.36, 4.396]], "Si": [[8.615, 9.808, 0.407], [10.141, 7.841, 2.02], [2.845, 1.948, 5.616], [10.117, 4.031, 6.423], [1.429, 1.01, 3.055], [3.795, 4.175, 0.269], [2.081, 5.056, 5.511], [3.695, 5.848, 2.882], [8.545, 5.323, 1.733], [6.669, 9.712, 7.08], [5.889, 1.899, 6.446], [6.613, 6.618, 3.74], [1.468, 0.43, 8.094], [7.164, 0.153, 4.441], [7.599, 4.14, 7.802], [6.222, 9.321, 1.971], [1.396, 8.175, 9.82], [10.158, 9.414, 4.517], [2.123, 1.711, 0.269], [4.036, 7.95, 0.786]]}}, "run_times": ["a learned potential's quench at 7 K/ps in LAMMPS, 4 melts to a run, 4 runs (400 to 402 atoms): 2,792 to 2,838 s each on 4 vCPUs (AMD EPYC).", "a learned potential's quench of 6 small cells in LAMMPS (79 atoms): 163 s on 4 vCPUs (AMD EPYC).", "r²SCAN relaxation, 6 runs (79 to 81 atoms): 22 to 120 s each on 16 vCPUs (Intel Xeon).", "r²SCAN single point, 6 runs (79 to 81 atoms): 6 to 14 s each on 16 vCPUs (Intel Xeon).", "HSE06 single point, 6 runs (79 to 81 atoms): 13 to 42 s each on 16 vCPUs (Intel Xeon)."]}